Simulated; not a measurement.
{"series": "Reactions of Rh(EtCp)(cod) in the gas: abstraction at C–H", "what_changes": "the other molecule", "about": "These values are gathered from the members' own records, and the series may have further members that aren't given here. A pair of members is compared in the methods that have both. The methods disagree on it if two put it in opposite orders, each by more than any stated margin, and it's otherwise too close to tell if one is within that margin. Signs are counted likewise. A percentage is null where the mean size is within the margin. Agreement between methods doesn't show that they're right.", "quantities": [{"quantity": "the reaction's enthalpy at 298 K, in kJ/mol", "methods_and_checks": ["Single points in def2-TZVPD in PySCF, on ωB97X-D3(BJ) structures (or in a few cases ωB97X-V's) that the learned potential OrbMol-v2 proposed, with harmonic thermal terms. Each is one reaction of free molecules in the gas, which was listed by rule, and the pair may react faster in another way. Against measurements on small molecules, ωB97M-V missed three of our five marks. Its reaction enthalpies are off by 7 kJ/mol on average (8%) in 27 cases with no transition metal, which passed, and by 20 (24%) in 14 with one, which missed. Its 16 rates of abstraction are off threefold on average, which passed. Its 12 other rates are off twentyfold, and their changes between like cases by 106%, which missed. The worst are its only two of transition metals: Ti(NMe2)4 with NH3 is ten million times too slow, for no known reason, and Fe(CO)4 with H2, which changes spin, 20,000 times too fast. Its 20 activation energies are off by 7 kJ/mol (42%), which missed. In that order CCSD(T), which lacks that Ti case, is off by 6%, 16%, elevenfold, eightfold and 21%. Four more cases have no calculated rate. Nearly all the rates are of silanes and germanes, and none is of Mo, W, Ru, Rh or Ir, nor of an exchange between centres, a silylation, an addition to an oxo or a transfer of O."], "members": [{"member": "Rh(EtCp)(cod) + CH3 → Rh(cyclo[C(CH2CH2)CHCHCHCH])(cod) + CH4 (EtCp is ethylcyclopentadienyl, C7H9) (cod is 1,5-cyclooctadiene, C8H12)", "ωB97M-V": -15.3, "PW6B95-D3(BJ)": -18.2, "PBE0-D3(BJ)": -17.4, "r²SCAN-D4": -17.4}, {"member": "Rh(EtCp)(cod) + CH3 → Rh(cyclo[C(CHCH3)CHCHCHCH])(cod) + CH4 (EtCp is ethylcyclopentadienyl, C7H9) (cod is 1,5-cyclooctadiene, C8H12)", "ωB97M-V": -66.3, "PW6B95-D3(BJ)": -78.4, "PBE0-D3(BJ)": -73.2, "r²SCAN-D4": -76.0}, {"member": "Rh(EtCp)(cod) + CH3 → Rh(cyclo[CH2CH2CHCHCH2CHCHCH])(EtCp) + CH4 (EtCp is ethylcyclopentadienyl, C7H9) (cod is 1,5-cyclooctadiene, C8H12)", "ωB97M-V": -69.5, "PW6B95-D3(BJ)": -81.3, "PBE0-D3(BJ)": -69.8, "r²SCAN-D4": -68.7}, {"member": "Rh(EtCp)(cod) + H → Rh(cyclo[C(CH2CH2)CHCHCHCH])(cod) + H2 (EtCp is ethylcyclopentadienyl, C7H9) (cod is 1,5-cyclooctadiene, C8H12)", "ωB97M-V": -7.7, "PW6B95-D3(BJ)": -9.9, "PBE0-D3(BJ)": -6.3, "r²SCAN-D4": -26.2}, {"member": "Rh(EtCp)(cod) + H → Rh(cyclo[C(CHCH3)CHCHCHCH])(cod) + H2 (EtCp is ethylcyclopentadienyl, C7H9) (cod is 1,5-cyclooctadiene, C8H12)", "ωB97M-V": -58.7, "PW6B95-D3(BJ)": -70.2, "PBE0-D3(BJ)": -62.1, "r²SCAN-D4": -84.8}, {"member": "Rh(EtCp)(cod) + H → Rh(cyclo[CH2CH2CHCHCH2CHCHCH])(EtCp) + H2 (EtCp is ethylcyclopentadienyl, C7H9) (cod is 1,5-cyclooctadiene, C8H12)", "ωB97M-V": -61.9, "PW6B95-D3(BJ)": -73.1, "PBE0-D3(BJ)": -58.7, "r²SCAN-D4": -77.5}, {"member": "Rh(EtCp)(cod) + OH → Rh(cyclo[C(CH2CH2)CHCHCHCH])(cod) + H2O (EtCp is ethylcyclopentadienyl, C7H9) (cod is 1,5-cyclooctadiene, C8H12)", "ωB97M-V": -66.2, "PW6B95-D3(BJ)": -65.4, "PBE0-D3(BJ)": -69.2, "r²SCAN-D4": -75.8}, {"member": "Rh(EtCp)(cod) + OH → Rh(cyclo[C(CHCH3)CHCHCHCH])(cod) + H2O (EtCp is ethylcyclopentadienyl, C7H9) (cod is 1,5-cyclooctadiene, C8H12)", "note": "Its own record has doubts.", "ωB97M-V": -117.2, "PW6B95-D3(BJ)": -125.6, "PBE0-D3(BJ)": -124.9, "r²SCAN-D4": -134.5}, {"member": "Rh(EtCp)(cod) + OH → Rh(cyclo[CH2CH2CHCHCH2CHCHCH])(EtCp) + H2O (EtCp is ethylcyclopentadienyl, C7H9) (cod is 1,5-cyclooctadiene, C8H12)", "ωB97M-V": -120.4, "PW6B95-D3(BJ)": -128.5, "PBE0-D3(BJ)": -121.6, "r²SCAN-D4": -127.1}], "agreement": {"margin": 4.0, "all methods": {"on_each_member's_sign": {"agree": 9, "disagree": 0}, "on_each_pair's_order": {"agree": 24, "disagree": 7, "too_close_to_tell": 5}}, "PW6B95-D3(BJ) against ωB97M-V": {"on_each_member's_sign": {"agree": 9, "disagree": 0}, "on_each_pair's_order": {"agree": 29, "disagree": 2, "too_close_to_tell": 5}, "mean_difference": -7.49, "mean_absolute_difference_as_percent_of_the_mean_size": 11.8, "mean_absolute_difference_in_changes_between_members_as_percent_of_their_mean_size": 12.9}, "PBE0-D3(BJ) against ωB97M-V": {"on_each_member's_sign": {"agree": 9, "disagree": 0}, "on_each_pair's_order": {"agree": 31, "disagree": 0, "too_close_to_tell": 5}, "mean_difference": -2.22, "mean_absolute_difference_as_percent_of_the_mean_size": 5.0, "mean_absolute_difference_in_changes_between_members_as_percent_of_their_mean_size": 9.8}, "r²SCAN-D4 against ωB97M-V": {"on_each_member's_sign": {"agree": 9, "disagree": 0}, "on_each_pair's_order": {"agree": 24, "disagree": 5, "too_close_to_tell": 7}, "mean_difference": -11.6, "mean_absolute_difference_as_percent_of_the_mean_size": 18.2, "mean_absolute_difference_in_changes_between_members_as_percent_of_their_mean_size": 23.5}}}, {"quantity": "the enthalpy of the fastest path's highest saddle over the free reactants at 298 K, in kJ/mol", "methods_and_checks": ["Single points in def2-TZVPD in PySCF, on ωB97X-D3(BJ) structures (or in a few cases ωB97X-V's) that the learned potential OrbMol-v2 proposed, with harmonic thermal terms. Each is one reaction of free molecules in the gas, which was listed by rule, and the pair may react faster in another way. Against measurements on small molecules, ωB97M-V missed three of our five marks. Its reaction enthalpies are off by 7 kJ/mol on average (8%) in 27 cases with no transition metal, which passed, and by 20 (24%) in 14 with one, which missed. Its 16 rates of abstraction are off threefold on average, which passed. Its 12 other rates are off twentyfold, and their changes between like cases by 106%, which missed. The worst are its only two of transition metals: Ti(NMe2)4 with NH3 is ten million times too slow, for no known reason, and Fe(CO)4 with H2, which changes spin, 20,000 times too fast. Its 20 activation energies are off by 7 kJ/mol (42%), which missed. In that order CCSD(T), which lacks that Ti case, is off by 6%, 16%, elevenfold, eightfold and 21%. Four more cases have no calculated rate. Nearly all the rates are of silanes and germanes, and none is of Mo, W, Ru, Rh or Ir, nor of an exchange between centres, a silylation, an addition to an oxo or a transfer of O."], "members": [{"member": "Rh(EtCp)(cod) + CH3 → Rh(cyclo[C(CH2CH2)CHCHCHCH])(cod) + CH4 (EtCp is ethylcyclopentadienyl, C7H9) (cod is 1,5-cyclooctadiene, C8H12)", "ωB97M-V": 53.5, "PW6B95-D3(BJ)": 43.8, "PBE0-D3(BJ)": 39.4, "r²SCAN-D4": 40.4}, {"member": "Rh(EtCp)(cod) + CH3 → Rh(cyclo[C(CHCH3)CHCHCHCH])(cod) + CH4 (EtCp is ethylcyclopentadienyl, C7H9) (cod is 1,5-cyclooctadiene, C8H12)", "ωB97M-V": 38.8, "PW6B95-D3(BJ)": 27.7, "PBE0-D3(BJ)": 22.6, "r²SCAN-D4": 21.6}, {"member": "Rh(EtCp)(cod) + CH3 → Rh(cyclo[CH2CH2CHCHCH2CHCHCH])(EtCp) + CH4 (EtCp is ethylcyclopentadienyl, C7H9) (cod is 1,5-cyclooctadiene, C8H12)", "ωB97M-V": 34.4, "PW6B95-D3(BJ)": 21.7, "PBE0-D3(BJ)": 17.3, "r²SCAN-D4": 14.9}, {"member": "Rh(EtCp)(cod) + H → Rh(cyclo[C(CH2CH2)CHCHCHCH])(cod) + H2 (EtCp is ethylcyclopentadienyl, C7H9) (cod is 1,5-cyclooctadiene, C8H12)", "ωB97M-V": 36.2, "PW6B95-D3(BJ)": 28.1, "PBE0-D3(BJ)": 24.1, "r²SCAN-D4": 7.5}, {"member": "Rh(EtCp)(cod) + H → Rh(cyclo[C(CHCH3)CHCHCHCH])(cod) + H2 (EtCp is ethylcyclopentadienyl, C7H9) (cod is 1,5-cyclooctadiene, C8H12)", "ωB97M-V": 16.3, "PW6B95-D3(BJ)": 5.0, "PBE0-D3(BJ)": 0.4, "r²SCAN-D4": -17.5}, {"member": "Rh(EtCp)(cod) + H → Rh(cyclo[CH2CH2CHCHCH2CHCHCH])(EtCp) + H2 (EtCp is ethylcyclopentadienyl, C7H9) (cod is 1,5-cyclooctadiene, C8H12)", "ωB97M-V": 14.4, "PW6B95-D3(BJ)": 2.5, "PBE0-D3(BJ)": -1.2, "r²SCAN-D4": -19.4}, {"member": "Rh(EtCp)(cod) + OH → Rh(cyclo[C(CH2CH2)CHCHCHCH])(cod) + H2O (EtCp is ethylcyclopentadienyl, C7H9) (cod is 1,5-cyclooctadiene, C8H12)", "ωB97M-V": 3.9, "PW6B95-D3(BJ)": -6.2, "PBE0-D3(BJ)": -12.1, "r²SCAN-D4": -25.9}, {"member": "Rh(EtCp)(cod) + OH → Rh(cyclo[C(CHCH3)CHCHCHCH])(cod) + H2O (EtCp is ethylcyclopentadienyl, C7H9) (cod is 1,5-cyclooctadiene, C8H12)", "note": "Its own record has doubts.", "ωB97M-V": -27.2, "PW6B95-D3(BJ)": -35.4, "PBE0-D3(BJ)": -37.0, "r²SCAN-D4": -63.6}, {"member": "Rh(EtCp)(cod) + OH → Rh(cyclo[CH2CH2CHCHCH2CHCHCH])(EtCp) + H2O (EtCp is ethylcyclopentadienyl, C7H9) (cod is 1,5-cyclooctadiene, C8H12)", "ωB97M-V": -4.2, "PW6B95-D3(BJ)": -10.2, "PBE0-D3(BJ)": -4.0, "r²SCAN-D4": -25.7}], "agreement": {"margin": 4.0, "all methods": {"on_each_member's_sign": {"agree": 5, "disagree": 2, "too_close_to_tell": 2}, "on_each_pair's_order": {"agree": 31, "disagree": 2, "too_close_to_tell": 3}}, "PW6B95-D3(BJ) against ωB97M-V": {"on_each_member's_sign": {"agree": 7, "disagree": 0, "too_close_to_tell": 2}, "on_each_pair's_order": {"agree": 32, "disagree": 0, "too_close_to_tell": 4}, "mean_difference": -9.9, "mean_absolute_difference_as_percent_of_the_mean_size": 38.9, "mean_absolute_difference_in_changes_between_members_as_percent_of_their_mean_size": 8.5}, "PBE0-D3(BJ) against ωB97M-V": {"on_each_member's_sign": {"agree": 5, "disagree": 0, "too_close_to_tell": 4}, "on_each_pair's_order": {"agree": 31, "disagree": 1, "too_close_to_tell": 4}, "mean_difference": -13.0, "mean_absolute_difference_as_percent_of_the_mean_size": 51.1, "mean_absolute_difference_in_changes_between_members_as_percent_of_their_mean_size": 18.3}, "r²SCAN-D4 against ωB97M-V": {"on_each_member's_sign": {"agree": 6, "disagree": 2, "too_close_to_tell": 1}, "on_each_pair's_order": {"agree": 32, "disagree": 0, "too_close_to_tell": 4}, "mean_difference": -26.0, "mean_absolute_difference_as_percent_of_the_mean_size": 102.1, "mean_absolute_difference_in_changes_between_members_as_percent_of_their_mean_size": 33.5}}}]}